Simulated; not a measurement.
{"material": "P4/nmm ThOS(001) on Fd-3m La₂Sn₂O₇(100)", "family": "junctions of semiconductors and insulators", "design": {"substrate": "La2Sn2O7", "film": "ThOS", "fit": 1}, "method": "One abrupt interface between two stoichiometric slabs in vacuum, at 0 K, with the film strained to the substrate. Indices are on the axes of each space group's standard setting. Each crystal was relaxed beforehand in r²SCAN+rVV10 in VASP. The learned potential PET-MAD ranked its faces and endings, and with D3 chose the arrangement, and but for magnetic metals and some other magnets set the film's thinning and inner displacements and each slab's far face, which DFT holds as they are. r²SCAN+rVV10 in our DFT code (PAW, 480 eV, dipole correction) relaxed up to 6 Å on each side of the interface, and the same atoms of each slab alone, for up to three pairs of endings. The values are those of the pair with the highest work of separation less the cost of its two cuts, which is the potential's less what the bare slabs gain in DFT. Band edges are those of the unstrained bulk crystals in HSE06, plus any spin–orbit shift from r²SCAN in VASP, lined up by the atoms' potentials in each slab's middle, and followed to the interface along any field there.", "check_against_measurements": {"summary": "The valence offsets were compared with published measurements on 103 pairs, whatever face was measured, and the conduction offsets on 40, many of them derived from measured gaps. They were 0.91 and 0.93 eV off (root mean square). Half of the valence offsets were within 0.38 eV, but 19 missed by over 1 eV, and the worst by 3.9 eV. Sorted afterwards, those with a face that is said to be made neutral by a partly filled plane, or with a warning of a field, did no better than predicting no change, and those with a gap of over 6 eV were about 1.2 eV off. The work and the dipole are unchecked. About a fifth of the library was added after this comparison: most of its magnets, ordered alloys and semimetals, every crystal of over 24 atoms, and those with Pr, Nd or a noble gas.", "properties": {"valence offset": {"bar": "missed, with a mean error in a change of 0.92 eV, against a bar of 0.35 and 1.76 for predicting no change", "least_change_taken_as_resolved": "0.95 eV"}, "conduction offset": {"bar": "missed, with a mean error in a change of 0.70 eV, against a bar of 0.35 and 1.42 for predicting no change", "least_change_taken_as_resolved": "0.95 eV"}}}, "known_limit": "Our DFT code often warns that a k-mesh, which is shifted off Γ, lacks the crystal's symmetry. For 107 bulk crystals with that warning, the HSE06 gaps were within 0.1 eV of VASP's. Its effect on the slabs is untested.", "warnings": ["Nothing tests how far the two crystals would react in time, or whether this interface could be grown. Other faces, endings or oxygen contents can give very different values."], "caution": "Some of these results are doubtful; see the notes after them.", "substrate": {"formula": "La2Sn2O7", "space_group": "Fd-3m", "lattice_lengths_A": [10.705, 10.705, 10.705], "face": "(100)", "cells_in_the_ending": 1, "outer_planes_before_relaxing": "O₂, LaSn at 1.3 Å, O at 2.2 Å, O₃ at 2.7 Å (the cut goes through a plane of O₅, and leaves it partly filled, with O₂)", "on_the_relaxed_bare_face": "each element's outermost atom lies at a depth of 0.0 Å for O, 0.9 Å for La and 1.0 Å for Sn", "hse06_gap_eV": 4.44, "r2scan_rvv10_gap_without_spin_orbit_coupling_eV": 3.54, "spin_orbit_coupling_included": true, "bare_ionisation_energy_eV": 8.77, "bare_electron_affinity_eV": 4.33}, "film": {"formula": "ThOS", "space_group": "P4/nmm", "lattice_lengths_A": [3.967, 3.967, 6.753], "face": "(001)", "cells_in_the_ending": 1, "outer_planes_before_relaxing": "S, Th at 1.1 Å, O₂ at 2.4 Å", "on_the_relaxed_bare_face": "each element's outermost atom lies at a depth of 0.0 Å for S, 1.2 Å for Th and 2.7 Å for O", "note": "The lattice lengths are the unstrained crystal's, and the bare levels the strained film's.", "hse06_gap_eV": 1.85, "r2scan_rvv10_gap_without_spin_orbit_coupling_eV": 1.46, "spin_orbit_coupling_included": true, "bare_ionisation_energy_eV": 6.73, "bare_electron_affinity_eV": 4.88}, "fit": "4 cells of ThOS(001) on 1 of La₂Sn₂O₇(100), with [010] along [011], in 57.3 Å² and 173 atoms; the film is strained by −4.6% and −4.6% in the plane and +4.8% along its normal", "values": {"valence_offset_eV": 3.23, "conduction_offset_eV": 0.64, "work_of_separation_J_per_m2": 0.98, "shortest_distance_across_A": 2.4, "interface_dipole_eV": 1.2, "alignment": "staggered (type II), with the lower conduction edge in La₂Sn₂O₇ and the higher valence edge in ThOS"}, "standard_errors": {}, "definitions": {"valence_offset_eV": "The film's valence edge less the substrate's.", "conduction_offset_eV": "The film's conduction edge less the substrate's.", "work_of_separation_J_per_m2": "The energy to part the interface into two relaxed slabs, with the film still strained.", "shortest_distance_across_A": "The shortest distance between an atom of the substrate and one of the film.", "interface_dipole_eV": "How far joining raises the film's levels against the substrate's, from where a common vacuum level puts them."}, "search": ["the learned potential PET-MAD, with D3's dispersion, relaxed 30 placings of 3 pairs of endings, and has a work of separation of 1.16 J/m² for this one", "La₂Sn₂O₇ ends, before relaxing and in one cell of its face, in O₂, LaSn at 1.3 Å, O at 2.2 Å, O₃ at 2.7 Å (the cut goes through a plane of O₅, and leaves it partly filled, with O₂)", "ThOS ends, before relaxing and in one cell of its face, in S, Th at 1.1 Å, O₂ at 2.4 Å"], "other_endings": ["in the same DFT with La₂Sn₂O₇ ending in O, LaSn at 1.3 Å, O at 2.2 Å, O₄ at 2.7 Å (the cut goes through a plane of O₅, and leaves it partly filled, with O), which ranks 0.12 J/m² behind: valence offset +0.71 eV, conduction offset −1.89 eV, dipole +0.53 eV and work of separation 0.79 J/m², with a bare ionisation energy of 6.91 eV for La₂Sn₂O₇ and Th–O nearest across (its joined cell's furthest atom, of O, moved 1.10 Å)", "in the same DFT with La₂Sn₂O₇ ending in LaSn, O at 0.9 Å, O₅ at 1.3 Å, O at 1.8 Å (the cut goes through a plane of La₂Sn₂, and leaves it partly filled, with LaSn), which ranks 0.70 J/m² behind: valence offset −0.52 eV, conduction offset −3.11 eV, dipole +0.49 eV and work of separation 0.34 J/m², with a bare ionisation energy of 5.73 eV for La₂Sn₂O₇ and S–Sn nearest across (its joined cell's furthest atom, of La, moved 0.73 Å; less sure, for a field in a slab and states deep in a bare slab's gap)"], "bonding": "shortest distance across 2.40 Å (Th–O, the film's atom first); contacts within 1.17 times their covalent radii and 0.7 Å of both atoms' shortest: Th–O 3.5 per nm² at 2.40 Å, S–La 3.5 per nm² at 2.89–3.18 Å", "structure": {"cell_A": [[7.569, 0.0, 0.0], [0.0, 7.569, 0.0], [0.0, 0.0, 64.0]], "symbols": "O O La Sn O O O O O La La Sn Sn O O O O O O O La La Sn Sn O O O O O O O La La Sn Sn O O O O O O O La La Sn Sn O O O O O O O La La Sn Sn O O O O O O O La La Sn Sn O O O O O La Sn O O S Th O O Th S S Th O O Th S S Th O O Th S S Th O O Th S S Th O O Th S S Th O O Th S S Th O O Th S S Th O O Th S S Th O O Th S S Th O O Th S S Th O O Th S S Th O O Th S S Th O O Th S S Th O O Th S S Th O O Th S S Th O O Th S", "substrate_atoms": 77, "positions_from_the_learned_potential_A": [[5.46, 5.88, 7.69], [2.1, 5.89, 7.69], [7.56, 5.44, 8.53], [3.78, 5.92, 8.7], [3.78, 0.03, 9.89], [7.57, 7.16, 10.04], [2.34, 5.16, 10.17], [5.23, 5.17, 10.17], [0.0, 3.72, 10.63], [5.69, 7.43, 11.26], [1.87, 7.43, 11.26], [1.82, 3.87, 11.57], [5.74, 3.87, 11.56], [3.78, 3.66, 12.29], [3.78, 7.54, 12.76], [6.01, 5.38, 12.85], [1.55, 2.18, 12.66], [6.02, 2.19, 12.66], [1.56, 5.38, 12.85], [7.57, 0.01, 13.28], [3.78, 1.85, 14.06], [3.78, 5.71, 14.12], [7.57, 5.73, 14.15], [7.57, 1.87, 14.09], [0.0, 3.78, 14.96], [3.78, 3.78, 15.44], [1.55, 6.02, 15.44], [6.02, 1.55, 15.44], [1.55, 1.55, 15.44], [6.02, 6.02, 15.44], [3.78, 0.0, 15.92], [1.89, 3.78, 16.78], [5.68, 3.78, 16.78], [5.68, 0.0, 16.78], [1.89, 0.0, 16.78], [0.0, 7.57, 17.64], [7.57, 3.78, 18.12], [2.23, 1.55, 18.12], [5.34, 6.02, 18.12], [2.23, 6.02, 18.12], [5.34, 1.55, 18.12], [3.78, 3.78, 18.6], [0.0, 5.68, 19.46], [0.0, 1.89, 19.46], [3.78, 1.89, 19.46], [3.78, 5.68, 19.46], [3.78, 0.0, 20.32], [0.0, 7.57, 20.79], [5.34, 2.23, 20.79], [2.23, 5.34, 20.79], [5.34, 5.34, 20.79], [2.23, 2.23, 20.79], [0.0, 3.78, 21.27], [5.62, 7.57, 22.07], [1.93, 7.57, 22.13], [1.92, 3.78, 22.13], [5.63, 3.78, 22.07], [3.78, 3.78, 22.95], [3.81, 7.57, 23.47], [5.96, 5.34, 23.41], [1.62, 2.23, 23.58], [5.96, 2.22, 23.41], [1.62, 5.34, 23.58], [0.11, 7.57, 23.95], [3.89, 1.91, 24.93], [3.89, 5.66, 24.93], [7.49, 5.62, 24.65], [7.5, 1.95, 24.65], [0.08, 3.78, 25.55], [4.17, 3.78, 26.13], [6.23, 1.47, 26.11], [6.24, 6.09, 26.11], [3.86, 7.57, 26.39], [6.01, 3.79, 27.51], [5.55, 7.57, 27.5], [5.7, 5.92, 28.66], [5.7, 1.65, 28.66], [1.97, 1.89, 56.31], [3.86, 3.78, 55.11], [1.97, 3.78, 53.7], [3.86, 1.89, 53.71], [1.97, 1.89, 52.29], [3.86, 3.78, 51.15], [1.97, 1.89, 49.22], [3.86, 3.78, 48.07], [1.97, 3.78, 46.64], [3.86, 1.89, 46.65], [1.97, 1.89, 45.23], [3.86, 3.78, 44.07], [1.97, 1.89, 42.15], [3.86, 3.78, 41.0], [1.97, 3.78, 39.57], [3.86, 1.89, 39.57], [1.97, 1.89, 38.15], [3.86, 3.78, 37.0], [1.97, 1.89, 35.07], [3.89, 3.78, 33.89], [1.97, 3.78, 32.54], [3.87, 1.89, 32.51], [1.97, 1.88, 31.17], [3.8, 3.78, 29.88], [5.75, 1.89, 56.31], [0.08, 3.78, 55.11], [5.76, 3.78, 53.7], [0.08, 1.89, 53.71], [5.75, 1.89, 52.29], [0.08, 3.78, 51.15], [5.75, 1.89, 49.22], [0.08, 3.78, 48.07], [5.75, 3.78, 46.64], [0.08, 1.89, 46.65], [5.75, 1.89, 45.23], [0.08, 3.78, 44.07], [5.75, 1.89, 42.15], [0.08, 3.78, 41.0], [5.75, 3.78, 39.57], [0.08, 1.89, 39.57], [5.75, 1.89, 38.15], [0.08, 3.78, 37.0], [5.75, 1.89, 35.07], [0.05, 3.78, 33.89], [5.76, 3.78, 32.45], [0.07, 1.89, 32.5], [5.74, 1.85, 30.97], [0.17, 3.78, 29.88], [1.97, 5.67, 56.31], [3.86, 7.56, 55.11], [1.97, 7.57, 53.7], [3.86, 5.67, 53.71], [1.97, 5.67, 52.29], [3.86, 7.56, 51.15], [1.97, 5.67, 49.22], [3.86, 7.56, 48.07], [1.97, 7.56, 46.64], [3.86, 5.67, 46.65], [1.97, 5.67, 45.23], [3.86, 7.56, 44.07], [1.97, 5.67, 42.15], [3.86, 7.56, 41.0], [1.97, 7.56, 39.57], [3.86, 5.67, 39.57], [1.97, 5.67, 38.15], [3.86, 7.56, 37.0], [1.97, 5.67, 35.07], [3.88, 7.56, 33.9], [1.97, 7.56, 32.56], [3.87, 5.67, 32.51], [1.97, 5.68, 31.16], [3.69, 7.56, 29.96], [5.75, 5.67, 56.31], [0.08, 7.56, 55.11], [5.76, 7.57, 53.7], [0.08, 5.67, 53.71], [5.75, 5.67, 52.29], [0.08, 7.56, 51.15], [5.75, 5.67, 49.22], [0.08, 7.56, 48.07], [5.75, 7.56, 46.64], [0.08, 5.67, 46.65], [5.75, 5.67, 45.23], [0.08, 7.56, 44.07], [5.75, 5.67, 42.15], [0.08, 7.56, 41.0], [5.75, 7.56, 39.57], [0.08, 5.67, 39.57], [5.75, 5.67, 38.15], [0.08, 7.56, 37.0], [5.75, 5.67, 35.07], [0.06, 7.57, 33.9], [5.76, 7.57, 32.46], [0.07, 5.67, 32.5], [5.74, 5.7, 30.97], [0.25, 7.56, 29.91]], "relaxed_positions_A": [[5.46, 5.88, 7.69], [2.1, 5.89, 7.69], [7.56, 5.44, 8.53], [3.78, 5.92, 8.7], [3.78, 0.03, 9.89], [7.57, 7.16, 10.04], [2.34, 5.16, 10.17], [5.23, 5.17, 10.17], [0.0, 3.72, 10.63], [5.69, 7.43, 11.26], [1.87, 7.43, 11.26], [1.82, 3.87, 11.57], [5.74, 3.87, 11.56], [3.78, 3.66, 12.29], [3.78, 7.54, 12.76], [6.01, 5.38, 12.85], [1.55, 2.18, 12.66], [6.02, 2.19, 12.66], [1.56, 5.38, 12.85], [7.57, 0.01, 13.28], [3.78, 1.85, 14.06], [3.78, 5.71, 14.12], [7.57, 5.73, 14.15], [7.57, 1.87, 14.09], [0.0, 3.78, 14.96], [3.78, 3.78, 15.44], [1.55, 6.02, 15.44], [6.02, 1.55, 15.44], [1.55, 1.55, 15.44], [6.02, 6.02, 15.44], [3.78, 0.0, 15.92], [1.89, 3.78, 16.78], [5.68, 3.78, 16.78], [5.68, 0.0, 16.78], [1.89, 0.0, 16.78], [0.0, 7.57, 17.64], [7.57, 3.78, 18.12], [2.23, 1.55, 18.12], [5.34, 6.02, 18.12], [2.23, 6.02, 18.12], [5.34, 1.55, 18.12], [3.78, 3.78, 18.6], [0.0, 5.68, 19.46], [0.0, 1.89, 19.46], [3.78, 1.89, 19.46], [3.78, 5.68, 19.46], [3.78, 0.0, 20.32], [0.0, 7.57, 20.79], [5.34, 2.23, 20.79], [2.23, 5.34, 20.79], [5.34, 5.34, 20.79], [2.23, 2.23, 20.79], [0.0, 3.78, 21.27], [5.63, 7.57, 22.1], [1.94, 7.57, 22.16], [1.92, 3.78, 22.15], [5.63, 3.78, 22.09], [3.78, 3.78, 22.95], [3.81, 7.57, 23.47], [5.97, 5.35, 23.39], [1.6, 2.22, 23.56], [5.97, 2.22, 23.39], [1.6, 5.35, 23.56], [0.12, 7.57, 23.93], [3.91, 1.89, 24.98], [3.91, 5.67, 24.98], [7.49, 5.63, 24.66], [7.49, 1.94, 24.66], [0.08, 3.78, 25.51], [4.18, 3.78, 26.11], [6.24, 1.46, 26.11], [6.25, 6.11, 26.11], [3.9, 7.57, 26.39], [6.04, 3.78, 27.55], [5.56, 7.57, 27.58], [5.69, 5.87, 28.62], [5.69, 1.69, 28.62], [1.98, 1.89, 56.34], [3.87, 3.78, 55.13], [1.98, 3.78, 53.73], [3.88, 1.89, 53.73], [1.98, 1.89, 52.32], [3.87, 3.78, 51.17], [1.98, 1.89, 49.25], [3.87, 3.78, 48.1], [1.98, 3.78, 46.67], [3.87, 1.89, 46.67], [1.98, 1.89, 45.25], [3.87, 3.78, 44.1], [1.98, 1.89, 42.17], [3.87, 3.78, 41.02], [1.98, 3.78, 39.59], [3.87, 1.89, 39.6], [1.98, 1.89, 38.17], [3.87, 3.78, 37.02], [1.98, 1.89, 35.09], [3.89, 3.78, 33.92], [1.98, 3.78, 32.54], [3.88, 1.89, 32.51], [1.99, 1.88, 31.15], [3.81, 3.78, 29.83], [5.76, 1.89, 56.34], [0.09, 3.78, 55.13], [5.77, 3.78, 53.73], [0.09, 1.89, 53.73], [5.76, 1.89, 52.32], [0.09, 3.78, 51.17], [5.76, 1.89, 49.25], [0.09, 3.78, 48.1], [5.76, 3.78, 46.67], [0.09, 1.89, 46.67], [5.76, 1.89, 45.25], [0.09, 3.78, 44.1], [5.76, 1.89, 42.17], [0.09, 3.78, 41.02], [5.76, 3.78, 39.59], [0.09, 1.89, 39.6], [5.76, 1.89, 38.17], [0.09, 3.78, 37.02], [5.76, 1.89, 35.09], [0.07, 3.78, 33.91], [5.77, 3.78, 32.45], [0.08, 1.89, 32.5], [5.75, 1.87, 31.02], [0.2, 3.78, 29.86], [1.98, 5.68, 56.34], [3.87, 7.57, 55.13], [1.98, 7.57, 53.73], [3.88, 5.68, 53.73], [1.98, 5.67, 52.32], [3.87, 7.57, 51.17], [1.98, 5.67, 49.25], [3.87, 7.57, 48.1], [1.98, 7.57, 46.67], [3.87, 5.68, 46.67], [1.98, 5.67, 45.25], [3.87, 7.57, 44.1], [1.98, 5.67, 42.17], [3.87, 7.57, 41.02], [1.98, 7.57, 39.59], [3.87, 5.68, 39.6], [1.98, 5.67, 38.17], [3.87, 7.57, 37.02], [1.98, 5.67, 35.09], [3.88, 7.57, 33.93], [1.98, 7.57, 32.56], [3.88, 5.68, 32.51], [1.99, 5.68, 31.15], [3.72, 7.57, 29.9], [5.76, 5.68, 56.34], [0.09, 7.57, 55.13], [5.77, 7.57, 53.73], [0.09, 5.68, 53.73], [5.76, 5.67, 52.32], [0.09, 7.57, 51.17], [5.76, 5.67, 49.25], [0.09, 7.57, 48.1], [5.76, 7.57, 46.67], [0.09, 5.68, 46.67], [5.76, 5.67, 45.25], [0.09, 7.57, 44.1], [5.76, 5.67, 42.17], [0.09, 7.57, 41.02], [5.76, 7.57, 39.59], [0.09, 5.68, 39.6], [5.76, 5.67, 38.17], [0.09, 7.57, 37.02], [5.76, 5.67, 35.09], [0.08, 7.57, 33.93], [5.76, 7.57, 32.46], [0.08, 5.68, 32.5], [5.75, 5.7, 31.02], [0.24, 7.57, 29.84]], "largest_force_eV_per_A": 0.038}, "notes_on_the_results": {"warnings": ["Alone, the slab of La₂Sn₂O₇ has states deep in its gap, as a face that isn't fully reconstructed does. Its bare levels, the dipole and the work may therefore be far from a real surface's, and so may the line-up where the crystals hardly bond.", "In the slab of ThOS, the elements' potentials have shifted from the bulk's by amounts that differ by 0.43 eV, and their mean places its edges."]}, "run_times": ["structure search with the learned potential PET-MAD and D3 (173 atoms): 407 s on 16 vCPUs (AMD EPYC).", "r²SCAN+rVV10 potentials and edges of a bulk crystal in our DFT code, 2 runs (6 to 22 atoms): 7 to 9 s each on 16 vCPUs (AMD EPYC, Intel Xeon).", "HSE06 band edges of a bulk crystal in our DFT code (22 atoms): 20 s on 60 vCPUs (AMD EPYC).", "HSE06 band edges of a bulk crystal in our DFT code (6 atoms): 6 s on 16 vCPUs (AMD EPYC).", "r²SCAN+rVV10 relaxation of a slab in our DFT code, 7 runs (77 to 173 atoms): 56 to 1,127 s each on 16 vCPUs (Intel Xeon).", "r²SCAN+rVV10 single point of a slab in our DFT code, 7 runs (77 to 173 atoms): 43 to 642 s each on 16 vCPUs (AMD EPYC, Intel Xeon)."]}